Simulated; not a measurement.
{"formula": "Na2LuF6", "space_group": "P1", "property": "magnetic ground state among collinear orders", "method": {"name": "r²SCAN", "program": "dft", "known_error": "On insulators without a U in our tests, it told rightly whether a magnet has a net moment or is an antiferromagnet in 124 of 135, missed measured ordered moments by 0.4 μB on average, and gave an order to 9 of 22 that really have none. Its competing phases and elements may have used any of our builds. Put on one zero, their energies agreed within 0.13 meV per atom in nine of ten, but about one magnetic run in fifty ended in another state."}, "notes": ["The moments are spins alone, and a site's is that within a sphere whose radius is about 0.4 of its atom's shortest bond.", "A label such as F2 counts that element's sites, in the structure's order.", "r²SCAN puts Lu's filled 4f levels above fluorine's 2p band, so a fluoride's gap can be too narrow in r²SCAN. In our tests two Lu fluorides' gaps lay 1.2 to 1.3 eV under those with Y in place of Lu, against 0.2 to 0.3 in HSE06.", "Where the moments lie on non-metals, the gap in r²SCAN can be far narrower than a hybrid functional's."], "caution": "Some of these results are doubtful; see the notes after them.", "values": {"magnetic_order": "antiferromagnetic", "kind_of_order_is_decided_in_this_method": false, "net_moment_μB_per_formula_unit": 0.0, "site_moments_μB": {"F2": [0.1, -0.1], "F4": [0.46, -0.46], "F5": [0.4, -0.4]}, "list_of_orders_from_another_structure_or_filling": [{"order": "parallel spins", "energy_meV_per_magnetic_atom": 0}, {"order": "spins opposed in none of the F–F pairs at 2.60 Å, 2/3 at 2.85 Å, 2/3 at 3.25 Å and none at 3.47 Å", "energy_meV_per_magnetic_atom": 4.5}, {"order": "spins opposed in 1/6 of the F–F pairs at 2.60 Å, 1/3 at 2.85 Å, 1/3 at 3.25 Å and half at 3.47 Å", "energy_meV_per_magnetic_atom": 17.3}, {"order": "spins opposed in 2/3 of the F–F pairs at 3.25 Å and all at 3.47 Å", "energy_meV_per_magnetic_atom": 19.1}]}, "structure": {"cell": {"a": 3.455, "b": 5.719, "c": 6.051, "alpha": 63.51, "beta": 87.04, "gamma": 86.36}, "sites": [["Na", "1a", 0, 0, 0], ["Na", "1a", 0.0267, 0.364, 0.2706], ["Lu", "1a", 0.4929, 0.6259, 0.6581], ["F", "1a", 0.0139, 0.3904, 0.6394], ["F", "1a", 0.4751, 0.6718, 0.2764], ["F", "1a", 0.4953, 0.2779, 0.0091], ["F", "1a", 0.5471, 0.0584, 0.5626], ["F", "1a", 0.9728, 0.9085, 0.4094], ["F", "1a", 0.9874, 0.6837, 0.873]], "relaxed_in": "r²SCAN", "starting_structure": "a guess, made by putting other elements into another crystal's structure, and relaxing or resizing it with learned potentials"}, "ground_state": {"method": "r²SCAN", "program": "dft", "energy_above_hull_meV_per_atom": 44}, "notes_on_the_results": {"notes": ["By their coarse meshes of k-points, the list's energies can be several meV off.", "The runs in the list of orders had another structure, spin state or filling of the orbitals than the ground state, so their energies don't measure the coupling of its spins.", "The crystal's relaxation began in space group P321 with 9 atoms in the primitive cell, and didn't keep that symmetry.", "The magnetic order is undecided, since the lowest states are too close to rank with confidence. One of them has a net moment of 1.0 μB per formula unit, and the values are for another. Spins are parallel out to 2.04 Å, and opposed in half of the F4–F5 pairs at 2.58 Å and in half of the F4–F4 pairs at 3.46 Å.", "No state is clearly lower than this one, of those found from ten collinear starts. The list's distances and energies, per magnetic atom, are from rougher runs with fewer k-points, on the structure to which parallel spins first relaxed. The order that ends lowest has 1/4 at 2.60 Å and half at 3.47 Å opposed. With the two compared states relaxed and with the full k-points, this state lies 0.2 meV per magnetic atom above parallel spins. That is within these runs' error. The gap depends on the order: in r²SCAN and on the same k-points, another state, with a net moment of 1.0 μB per formula unit, has a gap that is 0.06 eV narrower. The list leaves out further states, from +32 up. The atoms that count as magnetic here are 1/3 of the F.", "This order ends lower than any in the list, after a relaxation that strains the crystal by up to 6.1% and shifts atoms by up to 0.40 Å.", "Parallel spins gain 74 meV per magnetic atom when they are relaxed from this order's own structure. The comparison of the orders is with that state."]}}